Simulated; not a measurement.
{"formula": "Th3CmO8", "space_group": "R-3m", "property": "Bader charges", "method": {"name": "r²SCAN, with Bader's analysis of the density", "program": "our DFT code", "known_error": "In our tests on over 100 crystals, our DFT code's and VASP's mean charges of an element differed by 0.01 e in the median, and by about 0.3 e at most, in perchlorates, where our DFT code's match a calculation with all the electrons."}, "notes": ["Sites are numbered by element in the order of the structure's list, and are given only where an element's atoms differ by 0.05 e or more.", "A Bader charge is not an oxidation state: in a salt it's usually smaller, and in an alloy it also counts how the atoms share the space.", "Our own script averages the atoms' charges, and gives any maximum of the density on a bond between two like atoms of a non-metal or metalloid to those atoms.", "Electrons between the atoms, as in an electride, count as an atom's unless the density has a maximum there.", "The values leave out spin–orbit coupling.", "The remaining notes are on the crystal's structure and ground state.", "Nearly all the compounds of Cm from which the hull is built are copies of like elements' compounds, so a missing competing phase is likelier than usual.", "A partly filled 5f shell has several states in r²SCAN, and a calculation can end in one that is up to 0.1 eV per atom above the lowest, with another gap and another ranking of the magnetic orders.", "The ground state's moments on curium are the spins alone, without the orbital moments that spin–orbit coupling brings. The real moments on curium, and their order, may be quite different, or they may vanish.", "r²SCAN can choose the wrong magnetic order in a metal."], "caution": "The crystal's structure or ground state is in some doubt; see the notes after the results.", "values": {"mean_charges_e": {"Th": 2.77, "Cm": 2.34, "O": -1.33}, "charges_of_unlike_sites_e": {"O1": -1.38, "O2": -1.22, "O3": -1.38, "O4": -1.35}, "mean_basin_volumes_Å3": {"Th": 17.1, "Cm": 15.4, "O": 13.2}}, "structure": {"cell": {"a": 3.932, "c": 38.493}, "sites": [["Th", "3a", 0, 0, 0], ["Th", "6c", 0, 0, 0.2486], ["Cm", "3b", 0, 0, 0.5], ["O", "6c", 0, 0, 0.0634], ["O", "6c", 0, 0, 0.1857], ["O", "6c", 0, 0, 0.3121], ["O", "6c", 0, 0, 0.439]], "relaxed_in": "r²SCAN", "starting_structure": "a guess, made by putting other elements into another crystal's structure, with its cell estimated from like compounds, by learned potentials and a fit to DFT's volumes"}, "ground_state": {"method": "r²SCAN", "program": "our DFT code", "energy_above_hull_meV_per_atom": 13, "magnetic_order": "ferromagnetic", "kind_of_order_is_decided_in_this_method": false}, "notes_on_the_results": {"notes": ["The remaining notes are on the crystal's structure and ground state.", "The magnetic order is undecided, since the lowest states are too close to rank with confidence.", "The ground state's Fermi level lies about 0.9 eV below a gap of about 2.2 eV, with 1 hole between them for every 12 atoms. r²SCAN puts the filled 5f levels of curium too high and the empty ones too low, which can close a gap, and then makes its magnetic order unreliable. Such salts are usually insulators, so the real crystal may well have a gap."]}, "run_times": {"this_property": ["Our DFT code, r²SCAN single point with Bader charges (12 atoms, 1,600 k-points, spin-polarised): 72 s on 16 vCPUs (Intel Xeon)."]}}